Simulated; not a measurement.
{"formula": "Tl3InCl6", "space_group": "P4_2/m", "property": "orbital make-up of the electronic states", "method": {"name": "r²SCAN+rVV10, with Löwdin's projections of the states", "program": "our DFT code", "known_error": "In our tests on 61 crystals, our DFT code and VASP agreed within 0.05 eV on a centre and 1 point on a share nine times in ten, but another choice of orbitals often changes a share by 10 to 60% of itself, and typically moves a centre by 0.1 eV, or by 0.3 for an early metal's d and 0.7 for a metal's p."}, "notes": ["Our DFT code projects the states on free atoms' orbitals, made orthogonal by Löwdin's method, and our own script averages over energy, so counts and shares are approximate.", "A shell's centre is the mean energy of the middle 80% of its filled states, over all its element's atoms, and its marks are the means around their 10% and 90% points. Its count includes its share of the bonds, so a formally empty shell has one too.", "Energies are from the valence-band top, and states are counted down to −17 eV. A shell may have gaps between its marks, so its centre is a mean and needn't be a level. Weight in a distant band can pull a mark far out, and the centre too.", "The shares of the highest filled and the lowest empty state are means over any states that are degenerate with them. Those within 0.3 eV can differ, since a flatter band nearby can outweigh that state.", "The rest of the states lies in shells that aren't named, such as most elements' outer s, or in no orbital, as between the atoms.", "These states are calculated without spin–orbit coupling, which would split In 5p and Tl 6p.", "The remaining notes are on the crystal's structure and ground state.", "Without spin–orbit coupling, the gap in r²SCAN+rVV10 of a halide of Tl or Pb is typically about 10% too narrow.", "With spin–orbit coupling a gap in r²SCAN+rVV10 is usually too narrow, so it needn't be nearer the real one than the gap without."], "structure": {"cell": {"a": 8.73, "c": 7.172}, "sites": [["Tl", "2a", 0, 0, 0], ["Tl", "4j", 0.4143, 0.2354, 0], ["In", "2c", 0, 0.5, 0], ["Cl", "4j", 0.28, 0.5722, 0], ["Cl", "8k", 0.0617, 0.304, 0.2479]], "relaxed_in": "r²SCAN+rVV10", "starting_structure": "a guess, made by putting other elements into another crystal's structure, and relaxing or resizing it with learned potentials"}, "values": {"filled_shells": {"Tl 6s": {"electrons_per_atom": 1.9, "centre_eV": -2.71, "lower_mark_eV": -4.5, "upper_mark_eV": -0.2}, "Tl 6p": {"electrons_per_atom": 0.7, "centre_eV": null, "lower_mark_eV": null, "upper_mark_eV": -1.2}, "In 5s": {"electrons_per_atom": 0.8, "centre_eV": -6.28, "lower_mark_eV": -14.4, "upper_mark_eV": -4.1}, "In 5p": {"electrons_per_atom": 1.4, "centre_eV": null, "lower_mark_eV": null, "upper_mark_eV": -2.4}, "Cl 3p": {"electrons_per_atom": 5.4, "centre_eV": -1.59, "lower_mark_eV": -3.7, "upper_mark_eV": -0.5}}, "shares_within_0.3_eV_of_the_valence_band_top_percent": {"Cl 3p": 69, "Tl 6s": 29, "Tl 6p": 1, "the rest": 1}, "shares_within_0.3_eV_of_the_conduction_band_bottom_percent": {"In 5s": 37, "Tl 6p": 30, "Cl 3p": 21, "Tl 6s": 1, "the rest": 10}, "shares_of_the_highest_filled_state_percent": {"Cl 3p": 71, "Tl 6s": 28, "the rest": 1}, "shares_of_the_lowest_empty_state_percent": {"In 5s": 40, "Tl 6p": 32, "Cl 3p": 19, "Tl 6s": 1, "the rest": 9}}, "ground_state": {"method": "r²SCAN+rVV10", "program": "our DFT code", "energy_above_hull_meV_per_atom": 0, "magnetic_order": "none"}, "notes_on_the_results": {"notes": ["Part of Tl 6p lies far down, among the s bands, which pull its lower mark down to −14.3 eV, and can pull its centre too, which comes out at −4.49 eV, so neither is given as a value.", "Part of In 5p lies far down, among the s bands, which pull its lower mark down to −14.1 eV, and can pull its centre too, which comes out at −7.26 eV, so neither is given as a value."]}, "run_times": {"this_property": ["Our DFT code, r²SCAN+rVV10 single point with density of states (20 atoms, 36 k-points, 392-point k-mesh for the density of states): 42 s on 16 vCPUs (Intel Xeon)."]}}